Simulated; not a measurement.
{"property": "nucleation of a metal on a surface: a small cluster, flat against heaped", "metal": "Pt", "atoms": 3, "substrate": "Cu(100)", "series": ["Pt clusters on Cu(100), by the number of atoms", "Clusters of 3 atoms on Cu(100), by the metal", "Clusters of 3 Pt atoms, by the substrate"], "slab": "The slab was cut from the bulk crystal, and its lowest 32 atoms are held. Its cell has 80 atoms.", "method": "Plane-wave PAW DFT, with a dipole correction, a 3×3 k-mesh and 0.15 eV of Gaussian smearing, from which the energies are extrapolated to none. r²SCAN+rVV10 (cutoff 570 eV) chose the structures. RPBE (420 eV) and PBEsol (420 eV) relaxed those again wherever they give a value, with no wider search. Each of these has its own lattice constant. In the DFT code each final energy had a search for lower electronic states with collinear spins, which doesn't try every magnetic order. There is no spin–orbit, zero-point or thermal term, and no vibrations were calculated. The free atom is in each method's lowest state, which needn't be the real atom's.", "search": "The learned potentials PET-MAD-S v1.6.0 and PET-OMat-S v1.0.0 (with D3) relaxed 200 random, grown and altered starts, and any that split or came within 4.3 Å of its periodic image was dropped. r²SCAN+rVV10 at 450 eV on a 2×2 k-mesh shifted off Γ began to relax 4 of their low structures, and went on with 2, of which 2 had the full settings. A potential also chose some of the relaxations' steps, but every structure here ends on DFT's own forces (at most 0.06 eV/Å, or 0.08 in the other relaxed methods).", "definitions": "A cluster is heaped if an atom sits on top of others, or stands over 1.2 Å above one and clearly further from the slab, so an upright one counts. Any other is called flat, and can be tilted, puckered or even three-dimensional. Either may be a saddle. One under which a bond of the slab has parted counts apart, as reacted. Reactions, alloying and defects weren't searched for. But for their difference, the energies are of the lower of flat and heaped, and a positive binding is a gain.", "known_errors": "This method missed our own marks against measurements. In r²SCAN+rVV10, dimers' binding on metals had a median error of 47% (0.09 eV; always guessing the measured median gives 34%), too strong in 6 of 14, with the right sign in 10 of 11 changes over 0.1 eV. Lone atoms' binding, nearly all on metals, had a median error of 26% (0.53 eV; always guessing the measured median gives 15%), too strong in 21 of 26, with the right sign in 48 of 62 changes over 0.1 eV. Whether the flat cluster of six is the lower gave the observed wetting in 50 of 59 pairs, and wrongly said 'wets' in 9 and 'does not wet' in 0, while guessing that metals alone are wetted gets 50. No nitride, silica or passivated face was among these. A search of twice the effort from another seed, on 25 random pairs of this sort, ended over 0.1 eV lower for 8 of 129 structures and as much higher for 1 (by at most 1.2 eV, or 11% of that one's binding against free atoms). It found 6 forms that the first hadn't, and missed 3. With a denser mesh (and a metal one layer thicker) or a wider sheet, the binding per atom of 12 clusters of four against free atoms moved by at most 0.09 eV (2%). Heaped less flat moved by at most 0.11 eV (10% of its mean size), but for one case whose new search missed the lowest heap, by 2.0 eV.", "doubts": ["Some of these results are doubtful; see the notes after them."], "energies_eV": {"heaped less flat, for the whole cluster (positive if flat is lower)": {"r²SCAN+rVV10": 2.27, "RPBE": 1.73, "PBEsol": 2.15}, "binding per atom, against lone adatoms": {"r²SCAN+rVV10": 0.32, "RPBE": 0.23, "PBEsol": 0.35}, "binding of the last atom, against a lone adatom": {"r²SCAN+rVV10": 0.73, "RPBE": 0.56, "PBEsol": 0.76}, "energy per atom over the bulk metal": {"r²SCAN+rVV10": 0.38, "RPBE": 0.21, "PBEsol": 0.47}, "binding per atom, against free atoms": {"r²SCAN+rVV10": 5.73, "RPBE": 4.62, "PBEsol": 5.94}}, "agreement_on_the_sign": {"heaped less flat, for the whole cluster (positive if flat is lower)": "all 3 methods agree", "binding per atom, against lone adatoms": "all 3 methods agree"}, "structures_in_r²SCAN+rVV10": {"surface_cell_ang": [[10.07, 0.0], [0.0, 10.07]], "flat": {"shape": "a line", "raised_atoms": 0, "distances_between_neighbours_ang": [2.56, 2.56], "each_atom's_nearest_in_the_slab_ang": ["Cu 2.49, Cu 2.49, Cu 2.49, Cu 2.49", "Cu 2.47, Cu 2.47, Cu 2.53, Cu 2.53", "Cu 2.47, Cu 2.47, Cu 2.53, Cu 2.53"], "heights_over_the_clean_slab's_highest_atom_but_H_ang": [1.69, 1.75, 1.75], "largest_move_of_a_slab_atom_but_H_ang": 0.13, "bader_charge_e": -1.29, "atoms'_Hirshfeld_moments_muB": [0.0, 0.0, 0.0], "moment_of_the_cell_muB": 0.0, "work_function_eV": 4.95, "binding_within_the_cluster_lifted_off_and_frozen_eV": 5.75, "binding_of_that_frozen_cluster_to_the_slab_eV": 11.44, "distance_to_its_periodic_image_ang": 4.9, "atoms_from_its_middle_ang": ["Pt 0.00 0.00 -0.04", "Pt 0.00 2.56 0.02", "Pt 0.00 -2.56 0.02"], "nearest_slab_atoms_ang": ["Cu -1.30 3.80 -1.67", "Cu 1.30 3.80 -1.67", "Cu 1.30 -3.80 -1.67", "Cu -1.30 -3.80 -1.67", "Cu 1.37 -1.29 -1.67", "Cu -1.37 -1.29 -1.67", "Cu -1.37 1.29 -1.67", "Cu 1.37 1.29 -1.67", "Cu 0.00 0.00 -3.43"]}, "heaped": {"shape": "planar", "raised_atoms": 1, "distances_between_neighbours_ang": [2.48, 2.48, 2.63], "each_atom's_nearest_in_the_slab_ang": ["Cu 2.45, Cu 2.45, Cu 2.51, Cu 2.51", "Cu 2.45, Cu 2.45, Cu 2.51, Cu 2.51", "Cu 3.98"], "heights_over_the_clean_slab's_highest_atom_but_H_ang": [1.67, 1.67, 3.77], "largest_move_of_a_slab_atom_but_H_ang": 0.13, "bader_charge_e": -0.89, "atoms'_Hirshfeld_moments_muB": [0.3, 0.3, 0.3], "moment_of_the_cell_muB": 0.8, "work_function_eV": 4.95, "binding_within_the_cluster_lifted_off_and_frozen_eV": 7.23, "binding_of_that_frozen_cluster_to_the_slab_eV": 7.68, "distance_to_its_periodic_image_ang": 7.4, "atoms_from_its_middle_ang": ["Pt 1.32 0.00 -0.70", "Pt -1.32 0.00 -0.70", "Pt 0.00 0.00 1.40"], "nearest_slab_atoms_ang": ["Cu 2.59 1.31 -2.32", "Cu -2.59 -1.32 -2.32", "Cu -2.59 1.31 -2.32", "Cu 2.59 -1.32 -2.32", "Cu 0.00 1.38 -2.33", "Cu 0.00 -1.38 -2.33", "Cu 1.26 0.00 -4.05", "Cu -1.26 0.00 -4.05"]}}, "lone_adatom": {"binding_against_the_free_atom_eV": {"r²SCAN+rVV10": 5.41, "RPBE": 4.39, "PBEsol": 5.59}, "in_r²SCAN+rVV10": {"each_atom's_nearest_in_the_slab_ang": ["Cu 2.44, Cu 2.44, Cu 2.44, Cu 2.44"], "heights_over_the_clean_slab's_highest_atom_but_H_ang": [1.64], "largest_move_of_a_slab_atom_but_H_ang": 0.09, "bader_charge_e": -0.56, "atoms'_Hirshfeld_moments_muB": [0.0], "moment_of_the_cell_muB": 0.0, "work_function_eV": 4.65}}, "free_atom's_unpaired_electrons": {"r²SCAN+rVV10": 2.0, "RPBE": 2.0, "PBEsol": 2.0}, "bulk_metal_cohesive_energy_eV": {"r²SCAN+rVV10": 6.11, "RPBE": 4.83, "PBEsol": 6.41}, "clean_slab_in_r²SCAN+rVV10": {"work_function_eV": 4.6}, "other_runs": "Those of the lone adatom, the clean slab and the other references are in this pair's record of two atoms, and each smaller cluster's in its own.", "notes_on_the_results": {"doubts": ["The program questioned the state or energy of the free atom in PBEsol (fractionally_occupied_shell)."]}, "run_times": ["search for a cluster's structures on the learned potential PET-MAD-S v1.6.0 (83 atoms): 485 s on 8 vCPUs (AMD EPYC).", "search for a cluster's structures on the learned potential PET-OMat-S v1.0.0 (83 atoms): 313 s on 8 vCPUs (AMD EPYC).", "r²SCAN+rVV10 points of a first look at a cluster (first steps chosen on PET-MAD-S v1.6.0, corrected to them), in the DFT code, 2 runs (83 atoms): 106 to 233 s each on 8 vCPUs (AMD EPYC, AMD EPYC 9755).", "r²SCAN+rVV10 points of a first look at a cluster (first steps chosen on PET-OMat-S v1.0.0, corrected to them), in the DFT code, 2 runs (83 atoms): 143 to 146 s each on 8 vCPUs (AMD EPYC, Intel Xeon).", "r²SCAN+rVV10 points that relax a cluster, with the search for lower states (first steps chosen on PET-MAD-S v1.6.0, corrected to them), in the DFT code, 2 runs (83 atoms): 1,289 to 4,975 s each on 16 vCPUs (Intel Xeon, Intel Xeon 6975P-C).", "RPBE points that relax a cluster, with the search for lower states (first steps chosen on PET-MAD-S v1.6.0, corrected to them), in the DFT code, 2 runs (83 atoms): 840 to 2,515 s each on 16 vCPUs (Intel Xeon, Intel Xeon Platinum 8375C).", "PBEsol points that relax a cluster, with the search for lower states (first steps chosen on PET-MAD-S v1.6.0, corrected to them), in the DFT code, 2 runs (83 atoms): 325 to 534 s each on 16 vCPUs (AMD EPYC, Intel Xeon).", "r²SCAN+rVV10 single points of a cluster lifted off its slab, with the search for lower states, in the DFT code, 2 runs (3 atoms): 323 to 547 s each on 8 vCPUs (AMD EPYC 9755, Intel Xeon)."]}